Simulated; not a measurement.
{"formula": "Mo4MnSiB2", "space_group": "I4/mcm", "property": "altermagnetism and spin splitting", "method": {"name": "r²SCAN", "program": "dft", "known_error": "Its classing of a given order agreed with a second analysis for all 137 antiferromagnets in our tests, so it is as sure as the calculated order and structure."}, "notes": ["In the calculated order, spins are opposed in half of the Mn–Mn pairs at 4.18 Å and in all at 5.54 Å. The real crystal's pattern can be another.", "The remaining notes are on the crystal's structure and ground state.", "r²SCAN can give a metal moments that are too large, or that the real one lacks, and can choose the wrong order."], "caution": "Some of these results are doubtful; see the notes after them.", "structure": {"cell": {"a": 5.914, "c": 11.082}, "sites": [["Mo", "16l", 0.1688, 0.6688, 0.1364], ["Mn", "4c", 0, 0, 0], ["Si", "4a", 0, 0, 0.25], ["B", "8h", 0.3805, 0.8805, 0]], "relaxed_in": "r²SCAN", "starting_structure": "a guess, made by putting other elements into another crystal's structure, and relaxing or resizing it with learned potentials"}, "values": {"is_altermagnet": false, "largest_spin_moment_within_a_sphere_μB": 2.62, "best_other_order_less_best_altermagnet_meV_per_magnetic_atom": -1.7}, "ground_state": {"method": "r²SCAN", "program": "dft", "energy_above_hull_meV_per_atom": 0, "magnetic_order": "antiferromagnetic"}, "notes_on_the_results": {"notes": ["It isn't an altermagnet, since a translation takes one spin's atoms to the other's, which makes the two spins' bands the same at every k-point. Of the orders that were searched, the best altermagnet lies within 4 meV per Mn of it, which is too close to rank. That compares the best order of each sort on the structure and k-points of the search's rougher runs, and so leaves out what each gains by relaxing.", "The remaining notes are on the crystal's structure and ground state.", "A non-collinear magnetic order, of which none was calculated, is likely to be lower."]}}